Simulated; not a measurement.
{"property": "local vibrational modes of a defect", "host": "silicon", "formula": "Si", "defect": "Au on a site of Si paired with N on a site of Si", "symbol": "Au_Si–N_Si", "charge": "0", "space_group_of_the_host": "Fd-3m", "series": ["Local modes of N on a site of Si paired with another defect, in silicon", "Local modes of Au_Si–N_Si in silicon, by charge", "Local modes of Au_Si–N_Si(0) across hosts"], "method": "Every value is calculated by DFT, and not measured, in the plane-wave PAW program VASP 6.6.1, and is in the meta-GGA r²SCAN unless it's under another method's name. The cell has 216 sites, on the lattice of r²SCAN in our DFT code, with one mean-value k-point, a cutoff of 500 eV and the PAW files Au_sv_GW, N_GW_new and Si. Each run began with a rough one in PBEsol. The form and spin that it starts from were the lowest at this charge in HSE06, in a search of many sites, shapes and spins in our DFT code, on an earlier build, in which this charge is stable for some Fermi levels. That leaves out states whose carrier spreads into the host's bands. Such a search misses a lower form in about 4% of cases. r²SCAN relaxed that start, and moved the light atom (N#1) by ±0.02 Å along three axes. The other force constants began as the perfect supercell's in r²SCAN, with guessed springs for new bonds. Those that a local mode needs were then calculated, by further moves along it, until at least 95% of it lay along calculated moves. That analysis is by our own code. To compare methods, r²SCAN, the screened hybrid HSE06 and the GGAs PBEsol and RPBE were each set to relax the defect in a cell of 64 sites with one k-point, and to move it there along the highest of those modes, up to three (only the highest of a degenerate set), allowing for a small change in their shape. All keep that one lattice. Each method's own would change its values. There is no dispersion term, spin–orbit coupling, temperature or zero-point expansion of the lattice.", "lab_check": "For modes of heavier atoms, r²SCAN passed a check against 45 measured lines in semiconductors, with none in an oxide. It found no mode for one. Its harmonic values of the rest were 2.0% off on average and 9% at worst, and its changes between defects in one host were 8% off, with the right sign in 269 of the 270 that were over 3%. HSE06 was about 2% off, and PBEsol and RPBE 3 to 4% too low. Over both H and heavier atoms, 45 isotope shifts were 4.6% off. Most of the measured lines were read in abstracts, reviews and tables, and no mode in a gap of the host's bands was among them.", "known_error": "In four defects in silicon, a 2×2×2 k-mesh changed the local modes in this cell by at most 1.3%. But it changed the two of H beside Pt by 6% and 25%, and H beside Ag didn't converge on it, so a defect with a deep level and a soft bond can be much further off. Harder PAW files at 950 eV changed 115 defects' modes by 0.5% on average and 7% at most. Moving every atom changed three defects' by at most 0.2%. A mode near a band's edge can count as local in one cell and not in another, and one can be missed if it's weakly localised, above all in a gap, or if it lies mostly on a displaced neighbour. Under 1,000 cm⁻¹ HSE06's values, which come from its forces, are now and then rough. ", "definitions": "A local mode here lies outside the perfect crystal's phonon bands (over 1% above their top, or in a gap and 2.5% clear of them), and has at least 30% of its kinetic energy on the light atoms and their neighbours. The defect's other atoms may have modes of their own, which are given apart, and only where they were calculated and lie over 2% above the bands. The point group is that of the atoms within about 3 Å of the defect, to 0.05 Å. Modes that it makes degenerate are given as one, at their mean, since the cell's shape and its k-points can split them, and can lower the point group too. Wavenumbers are harmonic unless they're called anharmonic, and are for each element's commonest isotope. Whether a mode shows in infrared absorption or Raman scattering isn't calculated. A light atom's force constants and own wavenumbers are with every other atom held, along its three principal axes, and aren't lines of a spectrum. Its quartiles are those of the wavenumbers among which its kinetic energy along that axis is shared once all atoms move. Inside the host's bands these are rough, since they rest mostly on the perfect crystal's force constants, and are no sharp lines. A small v is a vacancy.", "notes": ["In the search another spin lay within about 0.1 eV, so its spin is undecided.", "At this structure r²SCAN puts a net spin of 0 μB lower, by 0.04 eV, so this may not be its lowest state."], "structure_in_r²SCAN": {"shape": "One Au lies on a 4-fold site of Si, with 3 Si at 2.40 Å and 1 N at 2.96 Å. One N lies 0.53 Å from a 4-fold site of Si, with 3 Si at 1.85 Å. Those two atoms are 2.96 Å apart.", "point_group": "C3v", "atoms_Å": {"N#1": "0.000 0.000 0.000", "Si#2": "0.905 1.339 -0.903", "Si#3": "0.905 -0.902 1.340", "Si#4": "-1.339 -0.905 -0.904", "Au#5": "-1.711 1.710 1.712"}, "largest_force_left_eV/Å": 0.01}, "electrons_in_r²SCAN": {"net_spin_μB": 2, "moments_in_the_atoms'_spheres_μB": {"Au#5": 0.22}, "least_gap_within_one_spin_at_the_k_point_eV": 0.58, "energies_of_other_net_spins_above_it_unrelaxed_with_64_sites_and_one_k_point_eV": {"0 μB, with every electron paired (opposed spins weren't tried, and may lie lower)": -0.04, "4 μB": 1.17}}, "top_of_the_host's_phonon_bands_in_r²SCAN": "519 cm⁻¹, from the force constants of a perfect cell of 216 sites.", "local_modes": [{"r²SCAN_wavenumber_cm⁻¹": 645, "degeneracy": 2, "split_in_this_cell_into_cm⁻¹": [646, 645], "lies": "24% above the host's phonon bands", "shares_of_its_kinetic_energy": {"N#1": 0.78, "Si#2": 0.07, "Si#3": 0.07, "Si#4": 0.07}, "isotopes_in_r²SCAN": [{"change": "¹⁵N in place of ¹⁴N at N#1", "wavenumber_cm⁻¹": 629, "shift_cm⁻¹": -16.9}], "by_method_with_64_sites_and_one_k_point_cm⁻¹": {"r²SCAN": 630, "HSE06": 653, "PBEsol": 616, "RPBE": 615}, "methods'_range_as_%_of_their_mean": 5.9}], "light_atoms_in_r²SCAN": [{"atom": "N#1", "neighbours_Å": {"Si#2": 1.851, "Si#3": 1.852, "Si#4": 1.852}, "principal_axes": [{"axis": "0.68 -0.06 0.74", "force_constant_eV/Å²": 17.7, "own_wavenumber_cm⁻¹": 585, "quartiles_cm⁻¹": [650, 650, 650]}, {"axis": "-0.46 -0.81 0.36", "force_constant_eV/Å²": 17.6, "own_wavenumber_cm⁻¹": 584, "quartiles_cm⁻¹": [640, 640, 640]}, {"axis": "-0.58 0.58 0.58", "force_constant_eV/Å²": 5.49, "own_wavenumber_cm⁻¹": 327, "quartiles_cm⁻¹": [270, 320, 370]}]}], "bonds_by_method_with_64_sites_and_one_k_point_Å": {"mean from N#1 to Si#2, Si#3 and Si#4": {"r²SCAN": 1.859, "HSE06": 1.854, "PBEsol": 1.863, "RPBE": 1.87}}, "host_crystal": {"primitive_cell_Å": ["0.0000 2.7221 -2.7221", "-2.7221 -2.7221 0.0000", "0.0000 2.7221 2.7221"], "supercell_matrices": {"216 sites": [[-3, -6, -3], [-3, 0, 3], [-3, 0, -3]], "64 sites": [[-2, -4, -2], [-2, 0, 2], [-2, 0, -2]]}}, "run_times": ["r²SCAN relaxation, force constants and local modes, in VASP, in the main cell (216 atoms): 10,149 s on 32 vCPUs (AMD EPYC).", "r²SCAN relaxation and displacements, in VASP, in the small cell (64 atoms): 536 s on 16 vCPUs (AMD EPYC).", "HSE06 relaxation and displacements, in VASP, in the small cell (64 atoms): 741 s on 32 vCPUs (Intel Xeon).", "PBEsol relaxation and displacements, in VASP, in the small cell (64 atoms): 372 s on 16 vCPUs (AMD EPYC).", "RPBE relaxation and displacements, in VASP, in the small cell (64 atoms): 499 s on 16 vCPUs (AMD EPYC).", "r²SCAN single point at another spin, in VASP, in the small cell, 2 runs (64 atoms): 54 to 93 s each on 16 vCPUs (AMD EPYC)."]}